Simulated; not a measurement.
{"formula": "La2NiAl7Ge4", "space_group": "P-42_1m", "property": "plasma frequency and Fermi velocity", "method": {"name": "r²SCAN", "program": "The DFT code and BoltzTraP2 26.3.1", "known_error": "In our tests on 28 metals, its plasma frequencies missed the measured ones by 13% in the median and were mostly too high, most of all in the magnets Fe and FeSn, at 1.7 and 2.6 times the measured."}, "notes": ["BoltzTraP2 interpolated the bands from 654 irreducible k-points. The sums over the Fermi surface are at 300 K, without spin–orbit coupling. The plasma frequency is Drude's, unscreened. All electrons are taken to have one mean free path λ, which isn't calculated. Correlations that make electrons heavier are left out."], "structure": {"cell": {"a": 5.938, "c": 15.547}, "sites": [["La", "4d", 0, 0, 0.2587], ["Ni", "2a", 0, 0, 0], ["Al", "2c", 0, 0.5, 0.3545], ["Al", "4e", 0.2096, 0.7096, 0.569], ["Al", "4e", 0.2459, 0.7459, 0.9168], ["Al", "4e", 0.2547, 0.7547, 0.0829], ["Ge", "2c", 0, 0.5, 0.1881], ["Ge", "2c", 0, 0.5, 0.8085], ["Ge", "4e", 0.2822, 0.7822, 0.4125]], "relaxed_in": "r²SCAN", "starting_structure": "a guess, made by putting other elements into another crystal's structure, and relaxing or resizing it with learned potentials"}, "values": {"plasma_frequency_eV": 2.34, "rms_fermi_velocity_1e5_m_per_s": 4.24, "resistivity_times_mean_free_path_1e-16_ohm_m2": 43.3, "lowest_plasma_frequency_eV": 0.98, "highest_plasma_frequency_eV": 2.78, "resistivity_times_mean_free_path_along_best_axis_1e-16_ohm_m2": 31.8, "resistivity_times_mean_free_path_along_worst_axis_1e-16_ohm_m2": 156}, "ground_state": {"method": "r²SCAN", "program": "dft", "energy_above_hull_meV_per_atom": 12, "magnetic_order": "none"}, "notes_on_the_results": {"notes": ["The plasma frequency is 2.78 eV in the ab plane and 0.98 along c, with a root mean square of 2.34. On their own k-mesh, these sums have 0.23 states per eV and atom at the Fermi level.", "The resistivity times λ is 31.8 × 10⁻¹⁶ Ω m² in the ab plane and 156 along c, with a harmonic mean of 43.3."]}, "run_times": {"this_property": ["r²SCAN single point with band energies, 9 runs (28 atoms, 100 k-points): from 24 s (bands at 24 k-points) to 3.2 min (bands at 320 k-points) on 16 vCPUs, summing to 18 min.", "BoltzTraP2, band interpolation and Boltzmann transport, 5 runs (28 atoms): from 2 s (8 bands, 24 irreducible k-points) to 5 s (8 bands, 654 irreducible k-points) on 4 vCPUs (Intel Xeon), summing to 14 s.", "Together these used 4.7 vCPU-hours."]}}